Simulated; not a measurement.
{"material": "Fm-3m ErSb(100) on Fm-3m HfO₂(111)", "family": "metals on semiconductors and insulators", "design": {"substrate": "HfO2 Fm-3m", "film": "ErSb", "fit": 1}, "method": "One abrupt interface between two stoichiometric slabs in vacuum, at 0 K, with the film strained to the substrate. Indices are on the axes of each space group's standard setting. Each crystal was relaxed beforehand in r²SCAN+rVV10 in VASP. The learned potential PET-MAD ranked its faces and endings, and with D3 chose the arrangement, and but for magnetic metals and some other magnets set the film's thinning and inner displacements and each slab's far face, which DFT holds as they are. r²SCAN+rVV10 in our DFT code (PAW, 480 eV, dipole correction) relaxed up to 6 Å on each side of the interface, and the same atoms of each slab alone, for up to three pairs of endings. The values are those of the pair with the highest work of separation less the cost of its two cuts, which is the potential's less what the bare slabs gain in DFT. Band edges are those of the unstrained bulk crystals in HSE06, plus any spin–orbit shift from r²SCAN in VASP, lined up by the atoms' potentials in each slab's middle, and followed to the interface along any field there.", "check_against_measurements": {"summary": "The barriers were compared with published measurements on 249 pairs, whatever face was measured and with a pair's two barriers related by its measured gap, and were 0.45 eV off for electrons and 0.53 for holes (root mean square), with the largest misses on wide gaps. Their differences between two substrates under one metal beat predicting none, though for electrons only narrowly without the gaps of over 5 eV, but those between two metals on one substrate didn't: they were 0.44 eV off against 0.38, though 70% of those measured at 0.2 eV or more had the right sign. The works were compared with those of 62 pairs, mostly from liquid drops on ceramics or glass and then raised by 28% (the median by which the solid metals' calculated surface energies exceed their liquids' measured surface tensions), and were 0.76 J/m² too high on average, most of all on nitrides, SiC and diamond, and their differences were worse than predicting none (1.04 against 0.54 J/m²). The dipole is unchecked. Where two metals' barriers were calculated to differ by 0.65 eV or more, the measured difference was typically a third of that, so a ranking of metals is the calculation's, and may not hold in real contacts. The 25 electron barriers that were calculated at 0.6 eV or less, with 1.5 eV or more for holes, were 0.5 eV too low on average. About a fifth of the library was added after this comparison: most of its magnets, ordered alloys and semimetals, every crystal of over 24 atoms, and those with Pr, Nd or a noble gas. Eleven electron barriers with those metals, seven of them Cr's, were then 0.77 eV off, or 0.43 without Cr on BN, which was 2.2 eV too low. Three more were stopped unfinished.", "properties": {"electron barrier": {"bar": "missed, with an error in a change of substrate of 0.63 eV, against a bar of 0.40 and 1.31 for predicting no change", "least_change_taken_as_resolved": "0.65 eV"}, "hole barrier": {"bar": "missed, with an error in a change of substrate of 0.80 eV, against a bar of 0.40 and 1.71 for predicting no change", "least_change_taken_as_resolved": "0.8 eV"}}, "failed": {"a barrier's change between two metals on one substrate": "an error of 0.44 eV, against a bar of 0.40 and 0.38 for predicting no change", "work of separation": "an error in a change of 1.04 J/m², against a bar of 0.45 and 0.54 for predicting no change"}}, "known_limit": "Against measurements of liquid metals on crystals with a gap, this method's works of separation did worse than predicting no change. They are those of ideal, clean faces, and can be many times the measured ones, above all on diamond, SiC and nitrides. Where our DFT code holds a lanthanide's 4f shell in the core, it uses pslibrary's PAW files with an added f projector. That projector was set by agreement with VASP, so a repeat in VASP isn't wholly independent. Our DFT code often warns that a k-mesh, which is shifted off Γ, lacks the crystal's symmetry. For 107 bulk crystals with that warning, the HSE06 gaps were within 0.1 eV of VASP's. Its effect on the slabs is untested.", "warnings": ["The 4f electrons of Er are held in the core, as for a trivalent atom, by pslibrary's PAW files with an added f projector that was set by agreement with VASP.", "Nothing tests how far the two crystals would react in time, or whether this interface could be grown. Other faces, endings or oxygen contents can give very different values."], "caution": "Some of these results are doubtful; see the notes after them.", "substrate": {"formula": "HfO2", "space_group": "Fm-3m", "lattice_lengths_A": [5.038, 5.038, 5.038], "face": "(111)", "cells_in_the_ending": 1, "outer_planes_before_relaxing": "O, Hf at 0.7 Å, O at 1.5 Å, O at 2.9 Å", "on_the_relaxed_bare_face": "each element's outermost atom lies at a depth of 0.0 Å for O and 0.8 Å for Hf", "hse06_gap_eV": 5.43, "r2scan_rvv10_gap_without_spin_orbit_coupling_eV": 4.29, "spin_orbit_coupling_included": true, "bare_ionisation_energy_eV": 7.87, "bare_electron_affinity_eV": 2.44}, "film": {"formula": "ErSb", "space_group": "Fm-3m", "lattice_lengths_A": [6.12, 6.12, 6.12], "face": "(100)", "cells_in_the_ending": 1, "outer_planes_before_relaxing": "ErSb, ErSb at 3.1 Å", "on_the_relaxed_bare_face": "each element's outermost atom lies at a depth of 0.0 Å for Sb and 0.3 Å for Er", "note": "The lattice lengths are the unstrained crystal's, and the bare levels the strained film's.", "bare_work_function_eV": 4.15}, "fit": "3 cells of ErSb(100) on 5 of HfO₂(111), with [001] along [1-21], in 55.0 Å² and 129 atoms; the film is strained by +0.8% and −3.0% in the plane and +0.4% along its normal", "values": {"electron_barrier_eV": 1.19, "hole_barrier_eV": 4.24, "work_of_separation_J_per_m2": 0.99, "shortest_distance_across_A": 2.18, "interface_dipole_eV": 0.52}, "standard_errors": {}, "definitions": {"electron_barrier_eV": "The substrate's conduction edge less the Fermi level.", "hole_barrier_eV": "The Fermi level less the substrate's valence edge.", "work_of_separation_J_per_m2": "The energy to part the interface into two relaxed slabs, with the film still strained.", "shortest_distance_across_A": "The shortest distance between an atom of the substrate and one of the film.", "interface_dipole_eV": "How far joining raises the film's levels against the substrate's, from where a common vacuum level puts them."}, "search": ["the learned potential PET-MAD, with D3's dispersion, relaxed 32 placings, and has a work of separation of 1.13 J/m² for this one", "HfO₂ ends, before relaxing and in one cell of its face, in O, Hf at 0.7 Å, O at 1.5 Å, O at 2.9 Å", "ErSb ends, before relaxing and in one cell of its face, in ErSb, ErSb at 3.1 Å", "the potential has no spin, and was given Y in place of Er"], "other_endings": [], "bonding": "shortest distance across 2.18 Å (Er–O, the film's atom first); contacts within 1.17 times their covalent radii and 0.7 Å of both atoms' shortest: Er–O 5.5 per nm² at 2.18–2.25 Å, Sb–Hf 5.5 per nm² at 3.00–3.63 Å", "structure": {"cell_A": [[0.0, 6.17, 0.0], [-8.906, -3.085, 0.0], [0.0, 0.0, 44.8]], "symbols": "O Hf O O Hf O O Hf O O Hf O O Hf O O Hf O O Hf O O Hf O O Hf O O Hf O O Hf O O Hf O O Hf O O Hf O O Hf O O Hf O O Hf O O Hf O O Hf O O Hf O O Hf O O Hf O O Hf O O Hf O O Hf O O Hf O O Hf O O Hf O O Hf O O Hf O O Hf O O Hf O O Hf O O Hf O O Hf O Er Sb Er Sb Er Sb Er Sb Er Sb Er Sb Er Sb Er Sb Er Sb Er Sb Er Sb Er Sb", "substrate_atoms": 105, "positions_from_the_learned_potential_A": [[-7.12, 2.06, 6.79], [-7.13, -0.01, 7.59], [-5.34, 1.03, 8.32], [-7.12, -0.0, 9.73], [-5.35, 1.03, 10.47], [-7.12, 2.06, 11.2], [-5.34, 1.03, 12.66], [-7.12, 2.06, 13.39], [-7.12, 0.0, 14.12], [-7.12, 2.06, 15.57], [-7.12, 0.0, 16.3], [-5.34, 1.03, 17.03], [-7.12, 0.0, 18.48], [-5.34, 1.03, 19.21], [-7.12, 2.06, 19.93], [-5.32, 0.94, 21.47], [-7.04, 1.97, 22.08], [-7.22, -0.11, 22.88], [-7.27, 2.09, 24.14], [-7.08, 0.05, 24.93], [-5.4, 1.11, 25.56], [-3.56, 2.06, 6.79], [-3.57, -0.01, 7.59], [-1.78, 1.03, 8.32], [-3.56, -0.0, 9.73], [-1.79, 1.03, 10.47], [-3.56, 2.06, 11.2], [-1.78, 1.03, 12.66], [-3.56, 2.06, 13.39], [-3.56, 0.0, 14.12], [-3.56, 2.06, 15.57], [-3.56, 0.0, 16.3], [-1.78, 1.03, 17.03], [-3.56, 0.0, 18.48], [-1.78, 1.03, 19.21], [-3.56, 2.06, 19.93], [-1.78, 1.0, 21.3], [-3.46, 2.08, 22.08], [-3.25, 0.26, 23.13], [-3.36, 2.3, 24.74], [-3.59, 0.09, 25.15], [-1.73, 0.89, 26.24], [-5.34, -1.03, 6.79], [-5.35, 3.08, 7.59], [-3.56, 4.11, 8.32], [-5.34, 3.08, 9.73], [-3.57, 4.11, 10.47], [-5.34, -1.03, 11.2], [-3.56, 4.11, 12.66], [-5.34, -1.03, 13.39], [-5.34, 3.09, 14.12], [-5.34, -1.03, 15.57], [-5.34, 3.09, 16.3], [-3.56, 4.11, 17.03], [-5.34, 3.09, 18.48], [-3.56, 4.11, 19.21], [-5.34, -1.03, 19.93], [-3.6, 4.25, 21.46], [-5.43, -1.12, 22.07], [-5.23, 2.97, 22.9], [-5.18, -0.98, 24.13], [-5.36, 3.16, 24.96], [-4.22, 4.39, 26.26], [-8.9, -1.03, 6.79], [-0.0, 6.16, 7.59], [-7.12, -2.06, 8.32], [-8.91, 3.08, 9.73], [-7.13, -2.06, 10.47], [-0.0, 2.06, 11.2], [-7.12, -2.06, 12.66], [0.0, 2.06, 13.39], [-0.0, 0.0, 14.12], [0.0, 2.06, 15.57], [-0.0, 0.0, 16.3], [-7.12, -2.06, 17.03], [-0.0, 0.0, 18.48], [-7.12, -2.06, 19.21], [0.0, 2.06, 19.93], [-7.14, -2.16, 21.48], [-0.11, 2.08, 22.12], [-0.3, 0.21, 23.1], [-0.18, 2.28, 24.62], [-8.87, -3.02, 25.12], [-7.07, -1.98, 25.55], [-1.78, 5.14, 6.79], [-1.78, 3.08, 7.59], [-8.9, 1.03, 8.32], [-1.78, 3.08, 9.73], [-0.01, 4.11, 10.47], [-1.78, 5.14, 11.2], [-0.0, 4.11, 12.66], [-1.78, 5.14, 13.39], [-1.78, 3.09, 14.12], [-1.78, 5.14, 15.57], [-1.78, 3.09, 16.3], [-0.0, 4.11, 17.03], [-1.78, 3.09, 18.48], [0.0, 4.11, 19.21], [-1.78, 5.14, 19.93], [-8.87, 1.15, 21.47], [-1.78, 5.17, 22.1], [-1.79, 3.1, 22.69], [-1.78, 4.94, 24.78], [-1.73, 3.1, 25.58], [-8.29, 1.23, 26.24], [-7.7, -2.12, 37.72], [-7.7, 0.97, 38.01], [-7.7, 0.96, 34.81], [-7.7, -2.12, 34.72], [-7.7, -2.1, 31.64], [-7.71, 0.99, 31.69], [-7.73, 1.11, 28.38], [-7.71, -2.02, 28.61], [-4.74, 0.96, 37.72], [-4.73, 4.05, 38.01], [-4.73, 4.05, 34.81], [-4.73, 0.97, 34.72], [-4.73, 0.98, 31.64], [-4.72, 4.08, 31.7], [-4.72, 4.23, 28.4], [-4.72, 1.1, 28.6], [-1.77, 4.05, 37.72], [-1.77, 0.97, 38.01], [-1.76, 0.96, 34.81], [-1.76, 4.05, 34.72], [-1.76, 4.0, 31.6], [-1.76, 0.92, 31.72], [-1.76, 0.87, 28.49], [-1.77, 3.94, 28.54]], "relaxed_positions_A": [[-7.12, 2.06, 6.79], [-7.13, -0.01, 7.59], [-5.34, 1.03, 8.32], [-7.12, -0.0, 9.73], [-5.35, 1.03, 10.47], [-7.12, 2.06, 11.2], [-5.34, 1.03, 12.66], [-7.12, 2.06, 13.39], [-7.12, 0.0, 14.12], [-7.12, 2.06, 15.57], [-7.12, 0.0, 16.3], [-5.34, 1.03, 17.03], [-7.12, 0.0, 18.48], [-5.34, 1.03, 19.21], [-7.12, 2.06, 19.93], [-5.29, 0.94, 21.44], [-7.02, 1.96, 22.09], [-7.15, -0.17, 22.81], [-7.62, 1.87, 24.0], [-7.07, 0.07, 24.9], [-5.43, 1.24, 25.31], [-3.56, 2.06, 6.79], [-3.57, -0.01, 7.59], [-1.78, 1.03, 8.32], [-3.56, -0.0, 9.73], [-1.79, 1.03, 10.47], [-3.56, 2.06, 11.2], [-1.78, 1.03, 12.66], [-3.56, 2.06, 13.39], [-3.56, 0.0, 14.12], [-3.56, 2.06, 15.57], [-3.56, 0.0, 16.3], [-1.78, 1.03, 17.03], [-3.56, 0.0, 18.48], [-1.78, 1.03, 19.21], [-3.56, 2.06, 19.93], [-1.79, 1.0, 21.28], [-3.48, 2.1, 22.09], [-3.19, 0.41, 23.19], [-3.27, 2.47, 24.85], [-3.58, 0.26, 25.22], [-1.68, 0.95, 26.17], [-5.34, -1.03, 6.79], [-5.35, 3.08, 7.59], [-3.56, 4.11, 8.32], [-5.34, 3.08, 9.73], [-3.57, 4.11, 10.47], [-5.34, -1.03, 11.2], [-3.56, 4.11, 12.66], [-5.34, -1.03, 13.39], [-5.34, 3.09, 14.12], [-5.34, -1.03, 15.57], [-5.34, 3.09, 16.3], [-3.56, 4.11, 17.03], [-5.34, 3.09, 18.48], [-3.56, 4.11, 19.21], [-5.34, -1.03, 19.93], [-3.6, 4.28, 21.46], [-5.45, -1.16, 22.09], [-5.27, 2.97, 22.96], [-5.05, -0.95, 24.09], [-5.15, 3.34, 25.07], [-4.24, 4.69, 26.32], [-8.9, -1.03, 6.79], [-0.0, 6.16, 7.59], [-7.12, -2.06, 8.32], [-8.91, 3.08, 9.73], [-7.13, -2.06, 10.47], [-0.0, 2.06, 11.2], [-7.12, -2.06, 12.66], [0.0, 2.06, 13.39], [0.0, 0.0, 14.12], [0.0, 2.06, 15.57], [0.0, 0.0, 16.3], [-7.12, -2.06, 17.03], [0.0, 0.0, 18.48], [-7.12, -2.06, 19.21], [0.0, 2.06, 19.93], [-7.13, -2.19, 21.43], [-0.12, 2.12, 22.17], [-0.33, 0.31, 23.1], [-0.12, 2.36, 24.52], [-8.85, -3.04, 25.13], [-7.04, -2.07, 25.28], [-1.78, 5.14, 6.79], [-1.78, 3.08, 7.59], [-8.9, 1.03, 8.32], [-1.78, 3.08, 9.73], [-0.01, 4.11, 10.47], [-1.78, 5.14, 11.2], [0.0, 4.11, 12.66], [-1.78, 5.14, 13.39], [-1.78, 3.09, 14.12], [-1.78, 5.14, 15.57], [-1.78, 3.09, 16.3], [0.0, 4.11, 17.03], [-1.78, 3.09, 18.48], [0.0, 4.11, 19.21], [-1.78, 5.14, 19.93], [-8.88, 1.19, 21.47], [-1.77, 5.21, 22.23], [-1.81, 3.12, 22.67], [-1.77, 4.96, 24.65], [-1.55, 3.19, 25.6], [-8.34, 1.23, 26.22], [-7.68, -1.9, 37.52], [-7.67, 1.19, 37.81], [-7.67, 1.19, 34.61], [-7.67, -1.9, 34.52], [-7.68, -1.88, 31.46], [-7.67, 1.2, 31.5], [-7.72, 1.26, 28.35], [-7.69, -1.83, 28.34], [-4.71, 1.19, 37.52], [-4.71, 4.27, 37.81], [-4.7, 4.27, 34.61], [-4.7, 1.19, 34.52], [-4.7, 1.22, 31.47], [-4.71, 4.31, 31.54], [-4.71, 4.48, 28.45], [-4.7, 1.38, 28.35], [-1.74, 4.27, 37.52], [-1.74, 1.19, 37.81], [-1.74, 1.19, 34.61], [-1.74, 4.27, 34.52], [-1.73, 4.23, 31.5], [-1.74, 1.14, 31.52], [-1.73, 1.05, 28.42], [-1.77, 4.12, 28.45]], "largest_force_eV_per_A": 0.035}, "notes_on_the_results": {"warnings": ["ErSb has few states at its Fermi level, which its faces, strain or doping can therefore move, and it's calculated without spin–orbit coupling."]}, "run_times": ["structure search with the learned potential PET-MAD and D3 (129 atoms): 462 s on 16 vCPUs (AMD EPYC).", "r²SCAN+rVV10 potentials and edges of a bulk crystal in our DFT code (3 atoms): 7 s on 16 vCPUs (Intel Xeon).", "HSE06 band edges of a bulk crystal in our DFT code (3 atoms): 8 s on 16 vCPUs (Intel Xeon).", "r²SCAN+rVV10 relaxation of a slab in our DFT code, 3 runs (24 to 129 atoms): 30 to 744 s each on 16 vCPUs (AMD EPYC).", "r²SCAN+rVV10 single point of a slab in our DFT code, 2 runs (105 to 129 atoms): 321 to 818 s each on 60 vCPUs (Intel Xeon).", "r²SCAN+rVV10 single point of a slab in our DFT code (24 atoms): 131 s on 16 vCPUs (Intel Xeon)."]}